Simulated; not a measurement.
{"formula": "La3AlTiSe7", "space_group": "P6_3", "property": "band gap", "method": {"name": "HSE06, without phonons or spin–orbit coupling", "program": "dft", "known_error": "In our tests on 44 magnetic insulators of 3d metals, HSE06 missed the measured gap, mostly an edge of absorption, by 0.7 eV on average, and was usually too wide."}, "notes": ["The least direct gap is taken within one spin.", "HSE06's band edges were sought on its k-mesh, at points where the ground state's bands lie at or near their edges, and where its own levels pointed to a narrower gap. So a place that symmetry doesn't fix is usually taken from those bands, and is only rough.", "HSE06 can hold up moments and open a false gap in a compound that is really a metal, as many with one d electron or a mixed valence are.", "Coordinates of k are in the reciprocal axes of the conventional cell.", "The remaining notes are on the crystal's structure and ground state.", "r²SCAN+rVV10 can choose the wrong magnetic order, or give one to a crystal that really has none."], "caution": "The crystal's structure or ground state is in some doubt; see the notes after the results.", "structure": {"cell": {"a": 10.405, "c": 6.571}, "sites": [["La", "6c", 0.1603, 0.3776, 0], ["Al", "2b", "1/3", "2/3", 0.419], ["Ti", "2a", 0, 0, 0.3238], ["Se", "2b", "1/3", "2/3", 0.7788], ["Se", "6c", 0.0897, 0.5639, 0.2805], ["Se", "6c", 0.1016, 0.2351, 0.5757]], "relaxed_in": "r²SCAN+rVV10", "starting_structure": "a guess, made by putting other elements into another crystal's structure, and relaxing or resizing it with learned potentials"}, "values": {"band_gap_eV": 1.31, "gap_type": "indirect", "valence_top_at": "near k = (0.48, 0.03, 0.39)", "conduction_bottom_at": "M", "least_direct_gap_eV": 1.34, "least_direct_gap_at": "M"}, "ground_state": {"method": "r²SCAN+rVV10", "program": "dft", "energy_above_hull_meV_per_atom": 0, "band_gap_eV": 0.27, "magnetic_order": "ferromagnetic", "kind_of_order_is_decided_in_this_method": false}, "notes_on_the_results": {"notes": ["Both edges belong to the majority spin.", "The remaining notes are on the crystal's structure and ground state.", "The crystal's relaxation began in space group P3 with 24 atoms in the primitive cell, and ended within 0.03 Å of the higher symmetry of space group P6_3.", "The magnetic order is undecided, since the lowest states are too close to rank with confidence.", "A distortion to a lower symmetry strains the crystal by up to 0.5% and shifts atoms by up to 0.05 Å, which is averaged out in the structure that is given.", "Calculated moments can open a gap as narrow as this crystal's in one that is really a metal, as r²SCAN's do in TaSe₂, though a real gap may also be wider."]}, "run_times": {"this_property": ["HSE06 single point with band energies (24 atoms, 12 k-points, bands at 9 k-points, spin-polarised): 2.5 min on 32 vCPUs (AMD EPYC)."]}}